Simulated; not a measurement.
{"formula": "CsAt2F", "space_group": "P4/mmm", "property": "band gap", "method": {"name": "HSE06, without phonons or spin–orbit coupling, but for the values that name the coupling", "program": "dft", "known_error": "We have no test against measurement on compounds of Po or At, and in our tests on 56 of Tl, Pb or Bi, HSE06 without spin–orbit coupling missed the measured gap by 0.5 eV on average, and was usually too wide."}, "notes": ["The change that spin–orbit coupling makes to the gap is from HSE06 made self-consistent with it.", "In our tests on 16 gaps under 4 eV, HSE06 with the coupling was 0.2 eV narrower than measured on average, and it can be 1 eV narrower in an ionic crystal.", "The remaining notes are on the crystal's structure and ground state.", "Nearly all the compounds of At from which the hull is built are copies of like elements' compounds, so a missing competing phase is likelier than usual.", "Spin–orbit coupling, left out unless a result names it, is strong in At. In our r²SCAN tests it raised four astatides' formation energies by 0.2 eV per At atom, lowered KAtF₄'s by as much, and narrowed the astatides' gaps by up to 0.9 eV.", "The ground state's two gaps alone don't show whether spin–orbit coupling has inverted the bands."], "values": {"band_gap_eV": 1.51, "gap_type": "indirect", "valence_top_at": "R", "conduction_bottom_at": "Z", "least_direct_gap_eV": 1.67, "least_direct_gap_at": "Z", "band_gap_with_spin_orbit_eV": 0.99, "gap_type_with_spin_orbit": "direct, or nearly so", "least_direct_gap_with_spin_orbit_eV": 0.99}, "structure": {"cell": {"a": 4.387, "c": 8.178}, "sites": [["Cs", "1a", 0, 0, 0], ["At", "2h", 0.5, 0.5, 0.3217], ["F", "1c", 0.5, 0.5, 0]], "relaxed_in": "r²SCAN+rVV10", "starting_structure": "a guess, made by putting other elements into another crystal's structure, with its cell estimated from like compounds, by learned potentials and a fit to DFT's volumes"}, "ground_state": {"method": "r²SCAN+rVV10", "program": "dft", "energy_above_hull_meV_per_atom": 30, "band_gap_eV": 0.91, "band_gap_with_spin_orbit_eV": 0.45, "magnetic_order": "none"}, "run_times": {"this_property": ["HSE06 single point with band energies, 2 runs (4 atoms, 108 k-points): 21 s (bands at 2 k-points) and 23 s (bands at 1 k-point) on 16 vCPUs (Intel Xeon).", "HSE06+SOC single point with band energies (4 atoms, 108 k-points, bands at 1 k-point): 2.9 min on 16 vCPUs (Intel Xeon).", "Together these used 58 vCPU-minutes."]}}